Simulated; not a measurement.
{"formula": "Ba3Sc2(PO4)4", "space_group": "P2_1/c", "property": "effective masses", "method": {"name": "r²SCAN without spin–orbit coupling or phonons, as the bare bands' conductivity masses, averaged over each edge's carriers at 300 K", "program": "The DFT code and BoltzTraP2 26.3.1"}, "notes": ["A carrier's mass is the harmonic mean over directions.", "The distance to the next band is the least at one k-point, among the states within 0.1 eV of the edge.", "A density-of-states mass gives the effective density of states at 300 K, and can lie under the conductivity mass where a band isn't parabolic.", "The remaining notes are on the crystal's structure and ground state.", "The gap in r²SCAN is typically 20 to 30% too narrow, by our tests."], "caution": "Some of these results are doubtful; see the notes after them.", "structure": {"cell": {"a": 8.897, "b": 9.665, "c": 9.151, "beta": 115.1}, "sites": [["Ba", "2a", 0, 0, 0], ["Ba", "4e", 0.2701, 0.1701, 0.451], ["Sc", "4e", 0.2567, 0.6251, 0.2613], ["P", "4e", 0.0345, 0.6392, 0.8563], ["P", "4e", 0.4133, 0.5861, 0.6846], ["O", "4e", 0.0459, 0.0006, 0.7254], ["O", "4e", 0.0852, 0.7123, 0.7334], ["O", "4e", 0.0911, 0.2314, 0.6175], ["O", "4e", 0.1857, 0.6016, 0.0125], ["O", "4e", 0.3081, 0.6131, 0.5038], ["O", "4e", 0.329, 0.0275, 0.2386], ["O", "4e", 0.4074, 0.0465, 0.7835], ["O", "4e", 0.4295, 0.721, 0.7831]], "relaxed_in": "r²SCAN", "starting_structure": "a guess, made by putting other elements into another crystal's structure, and relaxing or resizing it with learned potentials"}, "values": {"electron_mass_mₑ": 17, "electron_masses_by_direction_mₑ": {"at 4° from [101]": 12, "along b": 15, "at 6° from [10−1]": 36}, "electron_density_of_states_mass_mₑ": 12, "effective_density_of_conduction_states_at_300_K_per_cm3": 1.1e+21, "conduction_bottom_at": "Γ", "distance_to_the_next_conduction_band_eV": 0.0, "hole_mass_mₑ": 12, "hole_masses_by_direction_mₑ": {"at 11° from c": 7.5, "along b": 11, "at 11° from the normal to the bc plane": 31}, "hole_density_of_states_mass_mₑ": 9.9, "effective_density_of_valence_states_at_300_K_per_cm3": 7.9e+20, "valence_top_at": "Γ", "distance_to_the_next_valence_band_eV": 0.0}, "ground_state": {"method": "r²SCAN", "program": "dft", "energy_above_hull_meV_per_atom": 0, "magnetic_order": "none"}, "notes_on_the_results": {"on_the_method": {"known_error": "We have no test on bands as narrow as its electrons' and holes', whose masses depend strongly on the functional, and whose real carriers often hop as small polarons."}}, "run_times": {"this_property": ["r²SCAN single point with band energies, 5 runs (50 atoms, 16 k-points): from 21 s (bands at 26 k-points) to 1.9 min (bands at 320 k-points) on 16 vCPUs (AMD EPYC), summing to 5.5 min.", "BoltzTraP2, band interpolation and Boltzmann transport (50 atoms, 29 bands, 251 irreducible k-points): 6 s on 4 vCPUs (AMD EPYC).", "Together these used 89 vCPU-minutes."]}}